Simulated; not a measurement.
{"formula": "Ba4Bi2O9", "space_group": "P-1", "property": "surface energy and band edges", "of": {"face": "(0 1 0)", "termination": "half a plane of Bi, with 2 O at 0.59 Å beneath it as cut"}, "method": {"name": "r²SCAN on a slab", "program": "dft"}, "notes": ["The cut leaves half of one plane on each side, and a face that ends in a whole plane can have very different values.", "The slab is bare and stoichiometric. A learned potential (PET-OMat) chose its cut and starting positions, from which r²SCAN relaxed it, with its middle held.", "The values leave out spin–orbit coupling.", "The remaining notes are on the crystal's structure and ground state.", "The gap in r²SCAN is typically 20 to 30% too narrow, by our tests."], "caution": "Some of these results are doubtful; see the notes after them.", "values": {"surface_energy_J_per_m2": null, "ionisation_energy_eV": null, "electron_affinity_eV": null}, "structure": {"cell": {"a": 6.242, "b": 8.797, "c": 11.012, "alpha": 113.94, "beta": 105.86, "gamma": 90.93}, "sites": [["Ba", "2i", 0.151, 0.3879, 0.3097], ["Ba", "2i", 0.1507, 0.9104, 0.3111], ["Ba", "2i", 0.3263, 0.3265, 0.6594], ["Ba", "2i", 0.4948, 0.7435, 0.9952], ["Bi", "1a", 0, 0, 0], ["Bi", "1c", 0, 0.5, 0], ["Bi", "2i", 0.3484, 0.8445, 0.6771], ["O", "2i", 0.0547, 0.7604, 1.0048], ["O", "2i", 0.0675, 0.8115, 0.5141], ["O", "2i", 0.1261, 0.9347, 0.8263], ["O", "2i", 0.2238, 0.425, 0.8883], ["O", "2i", 0.2553, 0.5732, 0.1871], ["O", "2i", 0.2858, 0.6229, 0.687], ["O", "2i", 0.3267, 0.112, 0.1364], ["O", "2i", 0.4318, 0.2324, 0.4375], ["O", "2i", 0.4349, 0.0906, 0.7291]], "relaxed_in": "r²SCAN", "starting_structure": "a guess, made by putting other elements into another crystal's structure, and relaxing or resizing it with learned potentials", "slab": {"atoms": 180, "thickness_A": 23.9, "surface_cell": {"a": 11.01, "b": 12.48, "gamma": 105.9}}}, "ground_state": {"method": "r²SCAN", "program": "dft", "energy_above_hull_meV_per_atom": 0, "magnetic_order": "none"}, "notes_on_the_results": {"notes": ["More than 3.5 Å below the face, neighbouring atoms move 0.5 Å against each other as the slab relaxes, so it may no longer be a piece of this crystal. So its figures are unreliable, and none is given as a value.", "The cut breaks 9.1 Ba–O (2.52 to 2.86 Å) and 4.5 Bi–O (2.05 to 2.29 Å) bonds per nm², besides 15.1 Ba–O (3.40 to 3.73 Å) contacts, for the two new faces together."], "on_the_method": {"known_error": "None applies, since it gives no value."}}, "run_times": {"this_property": ["The learned potential PET-OMat, first guess at the structure, which DFT may not use (30 atoms): 12 s on 4 vCPUs (AMD EPYC).", "The learned potential PET-OMat, screening and relaxations of candidate slabs, 3 runs (at most 128 atoms): from 2.1 min (1 face) to 19 min (19 faces) on 16 vCPUs, summing to 24 min.", "r²SCAN single point, 20 runs: from 12 s (30 atoms, 32 k-points) to 13 min (150 atoms, 28 k-points, cell with vacuum) on 16 vCPUs (AMD EPYC), summing to 54 min.", "r²SCAN relaxation in a fixed cell, 9 runs (cell with vacuum): from 43 s (90 atoms, 3 k-points, 6 steps) to 7.8 min (180 atoms, 12 k-points, 8 steps) on 16 vCPUs (AMD EPYC), summing to 27 min.", "r²SCAN single point with band energies, 5 runs: from 13 s (30 atoms, 45 k-points, bands at 1 k-point) to 13 min (180 atoms, 25 k-points, bands at 14 k-points, cell with vacuum) on 16 vCPUs (AMD EPYC), summing to 31 min.", "r²SCAN single point with band energies (30 atoms, 16 k-points, bands at 1 k-point): 24 s on 4 vCPUs (AMD EPYC).", "HSE06 single point with band energies (30 atoms, 20 k-points, bands at 1 k-point): 31 s on 32 vCPUs (AMD EPYC).", "HSE06 single point (90 atoms, 4 k-points, cell with vacuum): 3.8 min on 16 vCPUs (AMD EPYC).", "Together these used 37 vCPU-hours.", "These runs were for 5 cuts of its faces together."]}}